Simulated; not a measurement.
{"formula": "LiRaCuF6", "space_group": "P312", "property": "band gap", "method": {"name": "HSE06, without phonons or spin–orbit coupling, but for the values that name the coupling", "program": "dft", "known_error": "In our tests on 44 magnetic insulators of 3d metals, HSE06 missed the measured gap, mostly an edge of absorption, by 0.7 eV on average, and was usually too wide."}, "notes": ["Whether the gap is direct is judged in the zone of the magnetic cell, which is twice as large as the crystal's primitive cell and folds its bands.", "Excitations within a partly filled d shell can absorb light far below this gap.", "That is with the moments along c, and is only an estimate, since a magnet's band edges may be other states in the two methods.", "The remaining notes are on the crystal's structure and ground state.", "Nearly all the compounds of Ra from which the hull is built are copies of like elements' compounds, so a missing competing phase is likelier than usual.", "r²SCAN can choose the wrong magnetic order, or give one to a crystal that really has none."], "values": {"band_gap_eV": 4.07, "gap_type": "indirect", "least_direct_gap_eV": 4.12, "band_gap_with_spin_orbit_eV": 4.0}, "structure": {"cell": {"a": 5.231, "c": 5.704}, "sites": [["Li", "1a", 0, 0, 0], ["Ra", "1d", "1/3", "2/3", 0.5], ["Cu", "1e", "2/3", "1/3", 0], ["F", "6l", 0.3526, 0.061, 0.1922]], "relaxed_in": "r²SCAN", "starting_structure": "a guess, made by putting other elements into another crystal's structure, with its cell estimated from like compounds, by learned potentials and a fit to DFT's volumes"}, "ground_state": {"method": "r²SCAN", "program": "dft", "energy_above_hull_meV_per_atom": 1, "band_gap_eV": 2.15, "band_gap_with_spin_orbit_eV": 2.08, "magnetic_order": "antiferromagnetic"}, "notes_on_the_results": {"notes": ["The gap with spin–orbit coupling is HSE06's, less the 0.07 eV that the coupling takes from the gap in r²SCAN on this structure."]}, "run_times": {"this_property": ["HSE06 single point with band energies (18 atoms, 24 k-points, bands at 6 k-points, spin-polarised): 70 s on 32 vCPUs (Intel Xeon)."]}}